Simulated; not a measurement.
{"title": "Diffusion of Ta through WSi₂, as an interstitial", "series": ["Guests in WSi₂, between the sites", "Ta in silicides, between the sites"], "method": "Plane-wave PAW DFT in our DFT code, in a neutral periodic cell of the ideal crystal, of fixed size, at 0 K, with no zero-point energy or spin–orbit coupling. The learned potential PET-OMat-S 1.0 proposed starting structures, and gives none of the values. r²SCAN relaxed them with quicker settings: a 2×2×2 k-mesh, a smearing of 0.2 eV, coarser grids, larger cores for a host's late metals, and plane waves that fade out around 390 eV. r²SCAN's energies are single points at those structures, on a 5×5×5 mesh (interpolated from a coarser one) with that cutoff at 390 eV and a search for lower electronic and magnetic states, and are extrapolated from a smearing of 0.1 eV to none. PBEsol, RPBE and optB86b-vdW gave single points on the coarse mesh, with spin only where r²SCAN has moments and with those structures stretched to each one's own lattice, and take r²SCAN's correction for the mesh. Tantalum has 13 valence electrons.", "search": "The potential found 11 forms and tried 56 paths between them. r²SCAN then made 17 relaxations, screened the saddles that could matter by single points, and made 10 climbing-image elastic bands, from bent starts. No saddle's vibrations were calculated. The search lets the guest push out a host atom that stays near, but adds no other defect to the ideal crystal. This is diffusion through the perfect lattice, while in a real film grain boundaries are often much faster.", "definitions": "The migration barrier is the highest saddle of the lowest path found on which the guest can travel without end, over the defect's lowest form. The highest saddle over the guest's own element is the solution energy plus the barrier. The guest comes from body-centred cubic Ta. A relaxation volume is by how much the defect would swell the crystal at a fixed shape (which the bulk modulus also assumes), and directions are on the conventional cell's three axes.", "known_errors": "Interstitials' barriers in compounds haven't been checked against measurements. In tests, a final mesh 1.6 times as dense moved 9 barriers by 0.01 eV on average (0.4% of their size, and 0.03 eV at most), and 21 vacancies' formation energies by 0.03 eV on average (1.4% of their size, and 0.13 eV at most). Cells of twice the size moved 14 barriers by 0.09 eV on average (3.0% of their size, and 0.39 eV at most), and 12 vacancies' formation energies by 0.07 eV on average (2.3% of their size, and 0.29 eV at most). VASP in our DFT code's place moved 7 barriers by 0.01 eV on average (0.3% of their size, and 0.02 eV at most), and 4 vacancies' formation energies by 0.01 eV on average (0.3% of their size, and 0.02 eV at most). The search can miss a lower path or form. Of 53 routes that a test searched again, twice as hard and with other potentials, 4 ended with a saddle or a resting form over 0.1 eV lower, and 2 with one that much higher, by up to 23% of the barrier. ", "host": {"name": "WSi₂", "structure": "tetragonal MoSi₂ type", "space_group": "I4/mmm (139)", "r²SCAN lattice constants, Å": [3.212, 3.212, 7.804], "r²SCAN bulk modulus, GPa": 234, "supercell": "192 sites, at least 15.03 Å from their images", "formation energy, eV per atom": {"r²SCAN": -0.31, "PBEsol": -0.45, "RPBE": -0.3, "optB86b-vdW": -0.31}, "r²SCAN mean Bader charges, e": {"W": 0.09, "Si": -0.04}, "r²SCAN chemical potentials, in eV from the pure elements'": {"W-rich": {"W": 0.0, "Si": -0.47}, "Si-rich": {"W": -0.94, "Si": 0.0}}}, "values": {"migration barrier, eV": {"r²SCAN": 1.93, "PBEsol": 1.82, "RPBE": 1.91, "optB86b-vdW": 1.86}, "solution energy, eV": {"r²SCAN": 8.11, "PBEsol": 8.02, "RPBE": 7.56, "optB86b-vdW": 7.58}, "highest saddle over the guest's own element, eV": {"r²SCAN": 10.05, "PBEsol": 9.85, "RPBE": 9.47, "optB86b-vdW": 9.44}, "directions": "That barrier is for travel within the (0 0 1) plane or any equivalent.", "migration barrier in all three dimensions (an upper bound), eV": {"r²SCAN": 4.05, "PBEsol": 3.73, "RPBE": 3.63, "optB86b-vdW": 3.6}, "with the guest never resting on a host atom's site": {"lowest such form over the lowest of all, eV": {"r²SCAN": 0.49, "PBEsol": 0.51, "RPBE": 0.53, "optB86b-vdW": 0.51}, "migration barrier from that form, eV": {"r²SCAN": 1.44, "PBEsol": 1.47, "RPBE": 1.45, "optB86b-vdW": 1.44}}, "agreement": "r²SCAN, PBEsol, RPBE and optB86b-vdW put the migration barrier from 1.82 to 1.93 eV, a spread of 6% of r²SCAN's value."}, "rates": {"about": "Each is log₁₀ of a rate in s⁻¹, as ν exp(−E/kT) with that functional's energy. ν is 2.9 THz, the frequency in a sine-shaped well of the limiting hop's r²SCAN height, length and mass. That leaves out the entropy and the number of equivalent hops, which can add two or more decades, and an error of 0.1 eV is 0.75 decades at 400 °C.", "one interstitial's passages over the highest saddle": {"100 °C": {"r²SCAN": -13.7, "PBEsol": -12.2, "RPBE": -13.3, "optB86b-vdW": -12.7}, "400 °C": {"r²SCAN": -2.0, "PBEsol": -1.2, "RPBE": -1.8, "optB86b-vdW": -1.5}, "800 °C": {"r²SCAN": 3.4, "PBEsol": 3.9, "RPBE": 3.5, "optB86b-vdW": 3.7}}}, "the lowest form, in r²SCAN": {"form": "The guest is on a site of W, 0.06 Å from its centre. Empty or shared site: Si (2.6 Å from the guest). An atom of Si (2.5 Å from the guest) lies off the sites, 2.18 Å from an atom of Si. An atom of W (3.3 Å from the guest) lies off the sites, 2.37 Å from an atom of Si.", "guest's nearest atoms' distances, Å": {"Si": [2.49, 2.63, 2.65, 2.65, 2.65, 2.66, 2.66, 2.66, 2.67, 2.79], "W": [3.22]}, "guest's moment, μB": 0.0, "relaxation volume, Å³": 30.9, "atoms around the guest (x y z from it, Å)": "Si 0.20 1.63 1.88; Si 1.62 -1.68 1.21; Si -1.68 -1.64 1.22; Si 1.65 1.63 -1.29; Si -1.63 -1.60 -1.34; Si 0.00 0.01 -2.66; Si 1.59 -1.63 -1.37; Si -1.62 1.62 -1.35; Si -0.02 -0.42 2.63; Si -1.93 1.61 1.20; W -0.03 -3.22 -0.05; W 2.50 1.61 1.32; W -3.26 -0.01 -0.06; W -0.01 3.27 0.00; W 3.29 -0.22 -0.17"}, "the highest saddle, in r²SCAN": {"on a hop in which": "the guest moves 2.0 Å, an atom of Si moves 1.68 Å and an atom of Si moves 1.68 Å", "guest's nearest atoms' distances, Å": {"Si": [2.27, 2.27, 2.65, 2.65, 2.72, 2.72], "W": [2.52, 2.52]}, "guest's moment, μB": 0.0, "relaxation volume, Å³": 32.0, "atoms around the guest (x y z from it, Å)": "Si -2.01 0.99 0.33; Si 2.01 -0.99 -0.33; W 0.96 -0.96 2.13; W -0.96 0.96 -2.13; Si 0.73 2.45 -0.69; Si -0.73 -2.45 0.69; Si -2.42 -0.99 -0.76; Si 2.42 0.99 0.76; W 0.77 2.42 1.97; W -0.77 -2.42 -1.97; W -2.43 -0.81 1.97; W 2.43 0.81 -1.97; Si -0.78 0.79 3.15; Si 0.78 -0.79 -3.15"}, "path": {"about": "Energies here are r²SCAN's with the quicker settings, over form A, which is the lowest with the final ones. These hops can be repeated without end, and each round advances the guest by 1.61 Å along [1 0 0] on average.", "forms": {"A": {"energy, eV": 0.0, "form": "The guest is on a site of W, 0.06 Å from its centre. Empty or shared site: Si (2.6 Å from the guest). An atom of Si (2.5 Å from the guest) lies off the sites, 2.18 Å from an atom of Si. An atom of W (3.3 Å from the guest) lies off the sites, 2.37 Å from an atom of Si."}, "B": {"energy, eV": 0.44, "form": "The guest lies off the sites, 0.82 Å from the nearest. Empty or shared site: Si (0.8 Å from the guest). An atom of Si (2.4 Å from the guest) lies off the sites, 2.18 Å from an atom of Si."}}, "hops": [{"from": "B", "to": "B", "in which": "the guest moves 2.0 Å, an atom of Si moves 1.68 Å and an atom of Si moves 1.68 Å", "top, eV": 1.95}]}, "run_times": ["r²SCAN relaxation of the perfect supercell, in our DFT code (192 atoms): 130 s on 16 vCPUs (AMD EPYC).", "r²SCAN single points at the full cutoff, on the fine mesh with a search for lower electronic states, and on the coarse mesh, in our DFT code, 6 runs (192 to 193 atoms): 761 to 3,678 s each on 32 vCPUs (AMD EPYC, Intel Xeon).", "single points in PBEsol, RPBE, optB86b-vdW, in our DFT code, 2 runs (192 to 193 atoms): 189 to 1,453 s each on 8 vCPUs (AMD EPYC).", "relaxations of a reference crystal or molecule in each functional, in our DFT code, 8 runs (1 to 8 atoms): 4 to 53 s each on 8 vCPUs (AMD EPYC).", "a search for forms and paths with the learned potential PET-OMat-S 1.0, which only proposes structures, 2 runs (193 atoms): 1,134 to 1,708 s each on 8 vCPUs (AMD EPYC).", "a stretch of the search for the lowest path, which is many r²SCAN relaxations and elastic bands, in our DFT code, 7 runs (193 atoms): 2,218 to 5,488 s each on 16 vCPUs (AMD EPYC, Intel Xeon)."]}